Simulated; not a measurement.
{"formula": "Cu15Ti2V3S20", "space_group": "P-42m", "property": "magnetic ground state among collinear orders", "method": {"name": "r²SCAN", "program": "dft", "known_error": "On metals with no moment on V to Ni or in an f shell in our tests, it told rightly whether a magnet has a net moment or is an antiferromagnet in 4 of 7, gave moments to 7 of 18 that have no magnetic order, and made weak magnets' moments several times too large. Its competing phases and elements may have used any of our builds. Put on one zero, their energies agreed within 0.13 meV per atom in nine of ten, but about one magnetic run in fifty ended in another state."}, "notes": ["The moments are spins alone, and a site's is that within a sphere whose radius is about 0.4 of its atom's shortest bond.", "A label such as Cu1 counts that element's sites, in the structure's order."], "caution": "Some of these results are doubtful; see the notes after them.", "values": {"magnetic_order": "ferromagnetic", "kind_of_order_is_decided_in_this_method": false, "net_moment_μB_per_formula_unit": 1.16, "magnetisation_T": 0.017, "site_moments_μB": {"Cu1": 0.14, "Cu5": 0.1, "S4": 0.05}, "spin_polarisation_at_fermi_level_percent": -40, "list_of_orders": [{"order": "parallel spins", "energy_meV_per_magnetic_atom": 0}, {"order": "no moments", "energy_meV_per_magnetic_atom": 0.9}]}, "structure": {"cell": {"a": 5.405, "c": 27.049}, "sites": [["Cu", "1a", 0, 0, 0], ["Cu", "2f", 0.5, 0, 0.5], ["Cu", "2g", 0, 0, 0.2025], ["Cu", "2g", 0, 0, 0.4008], ["Cu", "4m", 0, 0.5, 0.1009], ["Cu", "4m", 0, 0.5, 0.3014], ["Ti", "2g", 0, 0, 0.1014], ["V", "1c", 0, 0, 0.5], ["V", "2g", 0, 0, 0.3016], ["S", "4n", 0.2349, 0.2349, 0.2547], ["S", "4n", 0.2357, 0.2357, 0.4531], ["S", "4n", 0.2361, 0.2361, 0.6516], ["S", "4n", 0.2403, 0.2403, 0.0524], ["S", "4n", 0.2416, 0.2416, 0.8501]], "relaxed_in": "r²SCAN", "starting_structure": "a guess, made by putting other elements into another crystal's structure, and relaxing or resizing it with learned potentials"}, "ground_state": {"method": "r²SCAN", "program": "dft", "energy_above_hull_meV_per_atom": 8}, "notes_on_the_results": {"notes": ["By their coarse meshes of k-points, the list's energies can be several meV off.", "The polarisation is averaged over about 0.1 eV, and is negative since it favours the minority spin.", "The magnetic order is undecided, since the lowest states are too close to rank with confidence. One of them has no moments, and the values are for another. DFT often gives a metal weak moments that the real one lacks, so this one's may not be real.", "No state is clearly lower than this one, of those found from seven collinear starts. The list's distances and energies, per magnetic atom, are from rougher runs with fewer k-points, on the structure relaxed from parallel spins. With the full k-points, and relaxed only where that promised a gain, the best other state lies 1.8 meV per magnetic atom higher. One rougher run, whose opposed spins are slight within the atomic spheres, ended level with parallel spins, and isn't counted among the other states. The atoms that count as magnetic here are 1/3 of the Cu.", "The ground state's Fermi level lies about 0.4 eV below a gap of about 0.9 eV, with 2 holes between them for every 40 atoms. It isn't a half-metal: the majority spin has a gap of 1.02 eV, but the Fermi level lies 0.19 eV below it."]}}